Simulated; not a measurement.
{"material": "P-3m1 Ge₂Sb₂Te₅(0001) on F-43m AlSb(111)B", "family": "junctions of semiconductors and insulators", "design": {"substrate": "AlSb", "film": "Ge2Sb2Te5", "fit": 1}, "method": "One abrupt interface between two stoichiometric slabs in vacuum, at 0 K, with the film strained to the substrate. Indices are on the axes of each space group's standard setting. Each crystal was relaxed beforehand in r²SCAN+rVV10 in VASP. The learned potential PET-MAD ranked its faces and endings, and with D3 chose the arrangement, and but for magnetic metals and some other magnets set the film's thinning and inner displacements and each slab's far face, which DFT holds as they are. r²SCAN+rVV10 in our DFT code (PAW, 480 eV, dipole correction) relaxed up to 6 Å on each side of the interface, and the same atoms of each slab alone, for up to three pairs of endings. The values are those of the pair with the highest work of separation less the cost of its two cuts, which is the potential's less what the bare slabs gain in DFT. Band edges are those of the unstrained bulk crystals in HSE06, plus any spin–orbit shift from r²SCAN in VASP, lined up by the atoms' potentials in each slab's middle, and followed to the interface along any field there.", "check_against_measurements": {"summary": "The valence offsets were compared with published measurements on 103 pairs, whatever face was measured, and the conduction offsets on 40, many of them derived from measured gaps. They were 0.91 and 0.93 eV off (root mean square). Half of the valence offsets were within 0.38 eV, but 19 missed by over 1 eV, and the worst by 3.9 eV. Sorted afterwards, those with a face that is said to be made neutral by a partly filled plane, or with a warning of a field, did no better than predicting no change, and those with a gap of over 6 eV were about 1.2 eV off. The work and the dipole are unchecked. About a fifth of the library was added after this comparison: most of its magnets, ordered alloys and semimetals, every crystal of over 24 atoms, and those with Pr, Nd or a noble gas.", "properties": {"valence offset": {"bar": "missed, with a mean error in a change of 0.92 eV, against a bar of 0.35 and 1.76 for predicting no change", "least_change_taken_as_resolved": "0.95 eV"}, "conduction offset": {"bar": "missed, with a mean error in a change of 0.70 eV, against a bar of 0.35 and 1.42 for predicting no change", "least_change_taken_as_resolved": "0.95 eV"}}}, "known_limit": "Our DFT code often warns that a k-mesh, which is shifted off Γ, lacks the crystal's symmetry. For 107 bulk crystals with that warning, the HSE06 gaps were within 0.1 eV of VASP's. Its effect on the slabs is untested.", "warnings": ["Spin–orbit coupling may close or invert Ge₂Sb₂Te₅'s gap, which these edges don't allow for, so they may be out by a few tenths of an eV.", "Ge₂Sb₂Te₅ is a small ordered cell, which stands for a crystal whose mixed atoms are usually disordered. Its gap and band edges may differ from a random one's by a few tenths of an eV.", "Nothing tests how far the two crystals would react in time, or whether this interface could be grown. Other faces, endings or oxygen contents can give very different values."], "caution": "Some of these results are doubtful; see the notes after them.", "substrate": {"formula": "AlSb", "space_group": "F-43m", "lattice_lengths_A": [6.165, 6.165, 6.165], "face": "(111)B", "cells_in_the_ending": 4, "outer_planes_before_relaxing": "Al, Sb₄ at 2.7 Å", "on_the_relaxed_bare_face": "each element's outermost atom lies at a depth of 0.0 Å for Al and 0.8 Å for Sb", "hse06_gap_eV": 1.55, "r2scan_rvv10_gap_without_spin_orbit_coupling_eV": 1.45, "spin_orbit_coupling_included": true, "bare_ionisation_energy_eV": 4.82, "bare_electron_affinity_eV": 3.27}, "film": {"formula": "Ge2Sb2Te5", "space_group": "P-3m1", "lattice_lengths_A": [4.243, 4.243, 17.33], "face": "(0001)", "cells_in_the_ending": 1, "outer_planes_before_relaxing": "Te, Sb at 1.7 Å", "on_the_relaxed_bare_face": "each element's outermost atom lies at a depth of 0.0 Å for Te, 1.7 Å for Sb and 5.3 Å for Ge", "note": "The lattice lengths are the unstrained crystal's, and the bare levels the strained film's.", "hse06_gap_eV": 0.33, "r2scan_rvv10_gap_without_spin_orbit_coupling_eV": 0.37, "spin_orbit_coupling_included": true, "bare_ionisation_energy_eV": 4.8, "bare_electron_affinity_eV": 4.46}, "fit": "4 cells of Ge₂Sb₂Te₅(0001) on 4 of AlSb(111)B, with [2-1-10] along [10-1], in 65.8 Å² and 128 atoms; the film is strained by +2.7% and +2.7% in the plane and −2.6% along its normal", "values": {"valence_offset_eV": -0.25, "conduction_offset_eV": -1.47, "work_of_separation_J_per_m2": 0.47, "shortest_distance_across_A": 2.68, "interface_dipole_eV": -0.27, "alignment": "staggered (type II), with the lower conduction edge in Ge₂Sb₂Te₅ and the higher valence edge in AlSb"}, "standard_errors": {}, "definitions": {"valence_offset_eV": "The film's valence edge less the substrate's.", "conduction_offset_eV": "The film's conduction edge less the substrate's.", "work_of_separation_J_per_m2": "The energy to part the interface into two relaxed slabs, with the film still strained.", "shortest_distance_across_A": "The shortest distance between an atom of the substrate and one of the film.", "interface_dipole_eV": "How far joining raises the film's levels against the substrate's, from where a common vacuum level puts them."}, "search": ["the learned potential PET-MAD, with D3's dispersion, relaxed 32 placings of 2 pairs of endings, and has a work of separation of 0.52 J/m² for this one", "AlSb(111)B is made neutral by a partly filled outer plane, and ends, before relaxing and in 4 cells of its face, in Al, Sb₄ at 2.7 Å", "Ge₂Sb₂Te₅ ends, before relaxing and in one cell of its face, in Te, Sb at 1.7 Å"], "other_endings": ["in the same DFT with AlSb ending in Sb₃, Al₄ at 0.9 Å, which ranks 0.29 J/m² behind: valence offset +0.53 eV, conduction offset −0.69 eV, dipole −0.25 eV and work of separation 0.31 J/m², with a bare ionisation energy of 5.58 eV for AlSb and Te–Sb nearest across (its joined cell's furthest atom, of Al, moved 0.79 Å; less sure, for states deep in a bare slab's gap)"], "bonding": "shortest distance across 2.68 Å (Te–Al, the film's atom first); contacts within 1.17 times their covalent radii and 0.7 Å of both atoms' shortest: Te–Al 4.6 per nm² at 2.68 Å", "structure": {"cell_A": [[8.719, 0.0, 0.0], [4.359, 7.551, 0.0], [0.0, 0.0, 69.12]], "symbols": "Al Al Al Sb Sb Sb Sb Al Al Al Al Sb Sb Sb Sb Al Al Al Al Sb Sb Sb Sb Al Al Al Al Sb Sb Sb Sb Al Al Al Al Sb Sb Sb Sb Al Al Al Al Sb Sb Sb Sb Al Al Al Al Sb Sb Sb Sb Al Te Sb Te Ge Te Ge Te Sb Te Te Sb Te Ge Te Ge Te Sb Te Te Sb Te Ge Te Ge Te Sb Te Te Sb Te Ge Te Ge Te Sb Te Te Sb Te Ge Te Ge Te Sb Te Te Sb Te Ge Te Ge Te Sb Te Te Sb Te Ge Te Ge Te Sb Te Te Sb Te Ge Te Ge Te Sb Te", "substrate_atoms": 56, "positions_from_the_learned_potential_A": [[10.74, 6.19, 6.91], [8.72, 2.7, 6.91], [6.7, 6.19, 6.91], [4.36, 7.54, 7.0], [2.45, 3.62, 6.86], [4.37, 0.29, 6.87], [6.29, 3.62, 6.87], [0.01, 0.01, 9.71], [2.19, 3.78, 9.55], [4.37, 0.0, 9.55], [6.55, 3.78, 9.55], [2.21, 1.27, 10.52], [4.37, 5.02, 10.51], [6.53, 1.27, 10.51], [8.73, 5.04, 10.49], [2.18, 1.26, 13.17], [4.36, 5.03, 13.17], [6.54, 1.26, 13.17], [8.72, 5.03, 13.17], [4.36, 2.52, 14.06], [6.54, 6.29, 14.06], [8.72, 2.52, 14.06], [10.9, 6.29, 14.06], [4.36, 2.52, 16.73], [6.54, 6.29, 16.73], [8.72, 2.52, 16.73], [10.9, 6.29, 16.73], [6.54, 3.78, 17.62], [8.72, 7.55, 17.62], [10.9, 3.78, 17.62], [0.0, 0.0, 17.62], [6.54, 3.78, 20.29], [8.72, 7.55, 20.29], [10.9, 3.78, 20.29], [0.0, 0.0, 20.29], [8.72, 5.03, 21.18], [6.54, 1.26, 21.18], [4.36, 5.03, 21.18], [2.18, 1.26, 21.18], [8.72, 5.03, 23.85], [6.54, 1.26, 23.85], [4.36, 5.03, 23.85], [2.18, 1.26, 23.85], [10.9, 6.29, 24.77], [8.74, 2.51, 24.72], [6.54, 6.31, 24.72], [4.34, 2.51, 24.72], [10.89, 6.29, 27.49], [8.84, 2.44, 27.4], [6.54, 6.44, 27.4], [4.22, 2.44, 27.41], [13.06, 7.54, 28.48], [10.89, 3.79, 28.49], [8.72, 7.54, 28.49], [6.53, 3.77, 27.8], [6.55, 3.79, 30.35], [4.37, 0.01, 62.26], [4.37, 2.54, 60.6], [6.55, 1.27, 58.64], [4.36, 0.02, 57.0], [4.37, 2.53, 55.32], [6.55, 1.28, 53.63], [4.37, 0.01, 52.01], [4.36, 2.53, 50.03], [6.55, 1.27, 48.38], [4.37, 0.01, 45.37], [4.36, 2.53, 43.72], [6.54, 1.27, 41.75], [4.36, 0.02, 40.12], [4.37, 2.53, 38.44], [6.55, 1.28, 36.75], [8.78, 7.53, 35.04], [4.35, 2.53, 33.05], [6.55, 1.33, 31.36], [0.01, 0.01, 62.26], [8.73, 2.54, 60.6], [2.19, 1.27, 58.64], [8.72, 0.02, 57.0], [8.72, 2.53, 55.32], [2.19, 1.28, 53.63], [8.72, 0.01, 52.01], [8.72, 2.53, 50.03], [2.19, 1.27, 48.38], [8.72, 0.01, 45.37], [8.72, 2.53, 43.72], [2.19, 1.27, 41.75], [8.72, 0.02, 40.12], [8.72, 2.53, 38.44], [2.19, 1.28, 36.75], [13.03, 7.53, 35.04], [8.76, 2.52, 33.04], [2.19, 1.27, 31.35], [6.55, 3.79, 62.26], [6.55, 6.31, 60.6], [8.73, 5.05, 58.64], [6.54, 3.79, 57.0], [6.54, 6.3, 55.32], [8.73, 5.05, 53.63], [6.55, 3.79, 52.01], [6.54, 6.31, 50.03], [8.72, 5.05, 48.38], [6.54, 3.79, 45.37], [6.54, 6.31, 43.72], [8.72, 5.05, 41.75], [6.54, 3.79, 40.12], [6.54, 6.3, 38.44], [8.73, 5.05, 36.75], [6.54, 3.79, 35.09], [6.55, 6.33, 33.04], [8.68, 5.03, 31.35], [2.19, 3.79, 62.26], [10.91, 6.31, 60.6], [4.37, 5.05, 58.64], [10.9, 3.79, 57.0], [10.9, 6.3, 55.32], [4.37, 5.05, 53.63], [10.9, 3.79, 52.01], [10.9, 6.31, 50.03], [4.37, 5.05, 48.38], [10.9, 3.79, 45.37], [10.9, 6.31, 43.72], [4.37, 5.05, 41.75], [10.9, 3.79, 40.12], [10.9, 6.3, 38.44], [4.37, 5.05, 36.75], [10.9, 3.85, 35.04], [10.9, 6.3, 33.47], [4.42, 5.03, 31.36]], "relaxed_positions_A": [[10.74, 6.19, 6.91], [8.72, 2.7, 6.91], [6.7, 6.19, 6.91], [4.36, 7.54, 7.0], [2.45, 3.62, 6.86], [4.37, 0.29, 6.87], [6.29, 3.62, 6.87], [0.01, 0.01, 9.71], [2.19, 3.78, 9.55], [4.37, 0.0, 9.55], [6.55, 3.78, 9.55], [2.21, 1.27, 10.52], [4.37, 5.02, 10.51], [6.53, 1.27, 10.51], [8.73, 5.04, 10.49], [2.18, 1.26, 13.17], [4.36, 5.03, 13.17], [6.54, 1.26, 13.17], [8.72, 5.03, 13.17], [4.36, 2.52, 14.06], [6.54, 6.29, 14.06], [8.72, 2.52, 14.06], [10.9, 6.29, 14.06], [4.36, 2.52, 16.73], [6.54, 6.29, 16.73], [8.72, 2.52, 16.73], [10.9, 6.29, 16.73], [6.54, 3.78, 17.62], [8.72, 7.55, 17.62], [10.9, 3.78, 17.62], [0.0, 0.0, 17.62], [6.54, 3.78, 20.29], [8.72, 7.55, 20.29], [10.9, 3.78, 20.29], [0.0, 0.0, 20.29], [8.72, 5.03, 21.18], [6.54, 1.26, 21.18], [4.36, 5.03, 21.18], [2.18, 1.26, 21.18], [8.72, 5.03, 23.85], [6.54, 1.26, 23.85], [4.36, 5.03, 23.85], [2.18, 1.26, 23.85], [10.9, 6.29, 24.78], [8.74, 2.51, 24.72], [6.54, 6.31, 24.72], [4.34, 2.51, 24.72], [10.9, 6.3, 27.49], [8.85, 2.44, 27.41], [6.54, 6.44, 27.41], [4.23, 2.44, 27.41], [13.07, 7.55, 28.5], [10.9, 3.79, 28.48], [8.73, 7.54, 28.48], [6.54, 3.77, 27.8], [6.54, 3.78, 30.35], [4.37, 0.01, 62.19], [4.37, 2.53, 60.53], [6.54, 1.27, 58.56], [4.36, 0.02, 56.93], [4.36, 2.53, 55.25], [6.54, 1.27, 53.56], [4.36, 0.01, 51.94], [4.36, 2.53, 49.96], [6.54, 1.27, 48.31], [4.36, 0.01, 45.3], [4.36, 2.53, 43.65], [6.54, 1.27, 41.68], [4.36, 0.02, 40.05], [4.36, 2.53, 38.37], [6.54, 1.27, 36.68], [8.75, 7.57, 35.02], [4.37, 2.54, 32.97], [6.54, 1.28, 31.3], [0.01, 0.01, 62.19], [8.73, 2.53, 60.53], [2.18, 1.27, 58.56], [8.72, 0.02, 56.93], [8.72, 2.53, 55.25], [2.18, 1.27, 53.56], [8.72, 0.01, 51.94], [8.72, 2.53, 49.96], [2.18, 1.27, 48.31], [8.72, 0.01, 45.3], [8.72, 2.53, 43.65], [2.18, 1.27, 41.68], [8.72, 0.02, 40.05], [8.72, 2.53, 38.37], [2.18, 1.27, 36.68], [13.06, 7.55, 35.03], [8.77, 2.53, 32.94], [2.18, 1.27, 31.23], [6.55, 3.79, 62.19], [6.55, 6.31, 60.53], [8.72, 5.05, 58.56], [6.54, 3.79, 56.93], [6.54, 6.3, 55.25], [8.72, 5.05, 53.56], [6.54, 3.79, 51.94], [6.54, 6.31, 49.96], [8.72, 5.05, 48.31], [6.54, 3.79, 45.3], [6.54, 6.31, 43.65], [8.72, 5.05, 41.68], [6.54, 3.79, 40.05], [6.54, 6.3, 38.37], [8.72, 5.05, 36.68], [6.54, 3.79, 35.08], [6.56, 6.35, 32.94], [8.71, 5.04, 31.27], [2.19, 3.79, 62.19], [10.91, 6.31, 60.53], [4.36, 5.05, 58.56], [10.9, 3.79, 56.93], [10.9, 6.3, 55.25], [4.36, 5.05, 53.56], [10.9, 3.79, 51.94], [10.9, 6.31, 49.96], [4.36, 5.05, 48.31], [10.9, 3.79, 45.3], [10.9, 6.31, 43.65], [4.36, 5.05, 41.68], [10.9, 3.79, 40.05], [10.9, 6.3, 38.37], [4.36, 5.05, 36.68], [10.92, 3.81, 35.02], [10.91, 6.31, 33.51], [4.37, 5.04, 31.29]], "largest_force_eV_per_A": 0.063}, "notes_on_the_results": {"warnings": ["Alone, the slab of AlSb has states deep in its gap, as a face that isn't fully reconstructed does. Its bare levels, the dipole and the work may therefore be far from a real surface's, and so may the line-up where the crystals hardly bond.", "Alone, the slab of AlSb has rearranged, moving an atom of Al by 3.0 Å. Its bare levels are that slab's, and the work is measured against it."]}, "run_times": ["structure search with the learned potential PET-MAD and D3 (128 atoms): 223 s on 16 vCPUs (AMD EPYC).", "r²SCAN+rVV10 potentials and edges of a bulk crystal in our DFT code, 2 runs (2 to 9 atoms): 8 to 9 s each on 16 vCPUs (AMD EPYC).", "HSE06 band edges of a bulk crystal in our DFT code, 2 runs (2 to 9 atoms): 15 to 17 s each on 16 vCPUs (AMD EPYC).", "r²SCAN+rVV10 relaxation of a slab in our DFT code, 5 runs (56 to 128 atoms): 44 to 479 s each on 16 vCPUs (AMD EPYC).", "r²SCAN+rVV10 single point of a slab in our DFT code, 5 runs (56 to 128 atoms): 40 to 514 s each on 16 vCPUs (AMD EPYC, Intel Xeon)."]}